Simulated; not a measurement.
{"formula": "CmI3", "space_group": "R-3", "property": "orbital make-up of the electronic states", "method": {"name": "r²SCAN+rVV10, with Löwdin's projections of the states", "program": "our DFT code", "known_error": "In our tests on 61 crystals, our DFT code and VASP agreed within 0.05 eV on a centre and 1 point on a share nine times in ten, but another choice of orbitals often changes a share by 10 to 60% of itself, and typically moves a centre by 0.1 eV, or by 0.3 for an early metal's d and 0.7 for a metal's p."}, "notes": ["Our DFT code projects the states on free atoms' orbitals, made orthogonal by Löwdin's method, and our own script averages over energy, so counts and shares are approximate.", "A shell's centre is the mean energy of the middle 80% of its filled states, over all its element's atoms, and its marks are the means around their 10% and 90% points. Its count includes its share of the bonds, so a formally empty shell has one too.", "Energies are from the valence-band top, and states are counted down to −12 eV, or −17 for Cm 6d and I 5p. A shell may have gaps between its marks, so its centre is a mean and needn't be a level. Weight in a distant band can pull a mark far out, and the centre too.", "In reality the 5f states of Cm are much changed by spin–orbit coupling and by correlation, which are left out, so their figures are only a rough guide.", "The shares of the highest filled and the lowest empty state are means over any states that are degenerate with them. Those within 0.3 eV can differ, since a flatter band nearby can outweigh that state.", "The rest of the states lies in shells that aren't named, such as most elements' outer s, or in no orbital, as between the atoms. Most metals' empty p shells aren't projected on, so their neighbours' counts and shares take in part of that weight.", "The d shell of Cm is wide enough to take in part of the neighbours' states, so its weight in the filled states can be too high.", "These states are calculated without spin–orbit coupling, which would split I 5p.", "The remaining notes are on the crystal's structure and ground state.", "Nearly all the compounds of Cm from which the hull is built are copies of like elements' compounds, so a missing competing phase is likelier than usual.", "The gap of a halide in r²SCAN+rVV10 is typically 25 to 35% too narrow, by our tests.", "With spin–orbit coupling a gap in r²SCAN+rVV10 is usually too narrow, so it needn't be nearer the real one than the gap without.", "r²SCAN+rVV10 can choose the wrong magnetic order, or give one to a crystal that really has none."], "structure": {"cell": {"a": 7.626, "c": 20.905}, "sites": [["Cm", "6c", 0, 0, 0.1663], ["I", "18f", 0.001, 0.3415, 0.4148]], "relaxed_in": "r²SCAN+rVV10", "starting_structure": "a guess, made by putting other elements into another crystal's structure, with its cell estimated from like compounds, by learned potentials and a fit to DFT's volumes"}, "values": {"filled_shells": {"Cm 6d": {"electrons_per_atom": 1.9, "centre_eV": null, "lower_mark_eV": null, "upper_mark_eV": -0.9}, "Cm 5f": {"electrons_per_atom": 7.2, "centre_eV": -2.55, "lower_mark_eV": -2.7, "upper_mark_eV": -1.9}, "I 5p": {"electrons_per_atom": 5.2, "centre_eV": -1.35, "lower_mark_eV": -2.6, "upper_mark_eV": -0.4}}, "shares_within_0.3_eV_of_the_valence_band_top_percent": {"I 5p": 91, "Cm 5f": 6, "Cm 6d": 2, "the rest": 1}, "shares_within_0.3_eV_of_the_conduction_band_bottom_percent": {"Cm 5f": 93, "Cm 6d": 4, "I 5p": 2, "the rest": 2}, "shares_of_the_highest_filled_state_percent": {"I 5p": 90, "Cm 5f": 9, "the rest": 1}, "shares_of_the_lowest_empty_state_percent": {"Cm 5f": 91, "Cm 6d": 6, "I 5p": 1, "the rest": 2}}, "ground_state": {"method": "r²SCAN+rVV10", "program": "our DFT code", "energy_above_hull_meV_per_atom": 11, "magnetic_order": "antiferromagnetic"}, "notes_on_the_results": {"notes": ["Part of Cm 6d lies far down, among the s bands, which pull its lower mark down to −11.5 eV, and can pull its centre too, which comes out at −2.82 eV, so neither is given as a value.", "The remaining notes are on the crystal's structure and ground state.", "The crystal lies 11 meV per atom above another structure of this formula, one built by analogy with a form of CeI₃, in space group Cmcm."]}, "run_times": {"this_property": ["Our DFT code, r²SCAN+rVV10 single point with density of states (8 atoms, 4×4×4 k-mesh, 9×9×9 k-mesh for the density of states, spin-polarised): 2.6 min on 16 vCPUs (Intel Xeon)."]}}